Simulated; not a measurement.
{"property": "how strain changes a point defect's energies", "host": "α-quartz", "formula": "SiO2", "defect": "an interstitial Na", "symbol": "Na_i", "method": "Plane-wave PAW DFT, in a supercell of 144 sites with one k-point away from Γ, Gaussian smearing of 0.01 eV and no symmetry, at 0 K and without vibrations, dispersion or spin–orbit coupling. Each charge starts from its own lowest site, structure and spin, which a search of many sites, rebonded shapes and random moves had found in r²SCAN and HSE06, without strain and with an older build. HSE06 relaxed the atoms to 0.005 eV/Å without strain, and to 0.01 at each strain of the series. DD-r²SCAN and r²SCAN each moved the atoms again, without strain. Each method has its own lattice and elastic constants, and its cutoff's middle is 510 eV in HSE06, 570 eV in DD-r²SCAN and 570 eV in r²SCAN. DD-r²SCAN is a dielectric-dependent global hybrid on r²SCAN, whose 41.7% of exact exchange is the inverse of r²SCAN's optical permittivity. G₀W₀ gives only the slope of the host's gap, on r²SCAN's orbitals and lattice and among 4×4×2 k-points, and warned that its gap or screening isn't converged. Each relaxed cell was searched for lower electronic states. A strained one starts from the unstrained structure and magnetic order, so another form may come lower under strain. Dipoles come from the stress less the perfect supercell's, averaged over the defect's own symmetry. Charged formation energies have Kumagai and Oba's correction, with r²SCAN's static permittivity and its slope in the strain. Their dipoles take the band edge's own slope, in place of the program's estimated offset.", "known_error": "Against measurements, and as a share of their mean size, HSE06 missed the volumes of 12 dopants in Si, Ge, GaAs and diamond by 20% on average, the pressure shifts of 16 levels in Si, Ge, GaAs and InP by 19%, and the traceless dipoles of 6 defects in Si and diamond by 26%, with every clear sign right. Most of those levels' shifts are largely the band's own. No other host was checked, and so no oxide or nitride.", "definitions": "Strain and stress are positive in tension. The conventional cell's a lies along x and its b in the plane of x and y, and tensors are listed as xx, yy, zz, yz, xz and xy. The elastic dipole is minus the formation energy's slope in the strain, with the atoms' chemical potentials fixed. The relaxation volume is that energy's slope in the pressure, where 1 Å³ is 6.24 meV/GPa. It's the crystal's change of volume at a fixed number of sites. An atom's listed neighbours are only its nearest, and may leave out bonds that are over about a tenth longer. A charged defect's values depend on where its electrons go, and have the Fermi level tied to the valence band's top unless they name the conduction band. Where a strain splits either edge, dipoles and slopes take its mean, while the series takes the highest valence state and the lowest conduction one. Under biaxial strain the crystal is a film on the named plane with a free face, and under uniaxial stress a bar along the named direction with free sides, both by linear elasticity. Slopes are for the printed orientation under each equivalent plane or direction. The series takes at each sign the one that lowers the energy most, as if the defect could turn. The values hold only for the printed form and its copies under the host's symmetry. Any form on an unlike site or along an unlike bond wasn't strained, though it can lie close in energy and have slopes of the other sign.", "notes": ["In this host relaxation volumes, and the slopes that follow from them, can depend on the supercell's size. In r²SCAN a larger supercell changed 5 of 14 tested states' relaxation volumes in this host by 12 to 26%.", "A charged state's volume from the pressure series' energies is rough in this host. A level that involves a strongly relaxed state can depend on the cell. ", "By the search it can also take the charge -1, at which it wasn't strained."], "host_crystal": {"space_group": "P3_221", "a_b_c_Å": {"HSE06": [4.982, 4.982, 5.467], "DD-r²SCAN": [4.904, 4.904, 5.392], "r²SCAN": [4.919, 4.919, 5.416]}, "volume_per_atom_Å3": {"HSE06": 13.06, "DD-r²SCAN": 12.48, "r²SCAN": 12.61}, "bulk_modulus_GPa": {"HSE06": 32, "DD-r²SCAN": 36, "r²SCAN": 38}, "elastic_constants_in_HSE06_GPa": {"C11": 87, "C12": -3, "C13": 7, "C14": 20, "C24": -20, "C33": 94, "C44": 55, "C56": 20, "C66": 45}, "band_gap_eV": {"HSE06": 7.7, "DD-r²SCAN": 10.63, "r²SCAN": 6.61}, "gap_under_pressure_meV_per_GPa": {"HSE06": 105.0, "DD-r²SCAN": 129.0, "r²SCAN": 93.1, "G₀W₀": 77.2}, "dipole_to_add_per_unit_charge_for_the_conduction_band_in_HSE06_eV": [3.5, 3.5, 3.0, 0.0, 0.0, 0.0]}, "states": [{"charge": 1, "net_spin_μB": 0, "structure_in_HSE06": {"point_group_within_0.1_Å": "2", "in_words": "One Na lies between the sites, with 2 O at 2.18 Å, 4 O at 2.43 to 2.47 Å and 4 Si at 2.85 to 2.92 Å. The host's other largest moves are O by 0.37 Å and O by 0.37 Å.", "nearest_atoms_Å": ["Na 0.00 0.00 0.00", "O 1.81 1.19 -0.21", "O -1.94 -0.97 0.21", "O 0.10 -1.87 1.54", "O 0.24 1.72 1.76", "O 1.57 -1.02 -1.54", "O -1.61 0.65 -1.76", "Si -1.35 -2.32 0.94", "Si 2.69 0.01 -0.94", "Si 1.48 2.35 0.89", "Si -2.77 -0.10 -0.89"]}, "Bader_charges_and_volumes_in_HSE06": "Na +0.89 e and 8.1 Å³; the perfect host's O -1.68 e and 18.2 Å³; the perfect host's Si +3.35 e and 2.7 Å³", "elastic_dipole_eV": {"HSE06": [5.0, 2.3, 0.3, -0.7, -1.2, 2.3], "DD-r²SCAN": [5.8, 2.7, 0.8, -0.8, -1.4, 2.7], "r²SCAN": [6.1, 2.7, 1.2, -0.8, -1.4, 2.9]}, "relaxation_volume_Å3": {"HSE06": 13.4, "DD-r²SCAN": 14.5, "r²SCAN": 14.8}, "relaxation_volume_with_the_Fermi_level_at_the_conduction_band_Å3": {"HSE06": 30.2, "DD-r²SCAN": 35.2, "r²SCAN": 29.7}, "slopes_of_the_formation_energy": {"meV_per_%_of_biaxial_strain": {"(0 0 1)": {"HSE06": -72, "DD-r²SCAN": -83, "r²SCAN": -85}}, "meV_per_%_of_strain_under_uniaxial_stress": {"[1 0 0], [1 1 0]": {"HSE06": -51, "DD-r²SCAN": -57, "r²SCAN": -58}, "[0 1 0]": {"HSE06": -2, "DD-r²SCAN": 7, "r²SCAN": 9}}}}], "agreement_of_the_methods": "Each of the defect's volumes and slopes has 3 methods. Of the 5 that aren't close to zero, they differ on the sign of 1 (the uniaxial slope for the charge +1 on [0 1 0]), and their range is a median 15% of the largest size.", "series_in_HSE06": {"hydrostatic_pressure": {"volume_change_%": [-1.5, 0.0, 1.5], "pressure_GPa": [0.52, 0.0, -0.45], "band_gap_eV": [7.754, 7.702, 7.649], "charge_+1": {"change_in_formation_energy_meV": [43, 0, -33], "the_same_at_the_conduction_band_meV": [95, 0, -87], "mean_distance_from_Na_to_its_4_nearest_O_Å": [2.294, 2.303, 2.311]}}, "biaxial_strain_on_(0 0 1)": {"strain_%": [-2.0, -1.0, 0.0, 1.0, 2.0], "stress_GPa": [-1.82, -0.88, 0.0, 0.78, 1.53], "volume_change_per_unit_strain": 1.85, "band_gap_eV": [7.834, 7.768, 7.702, 7.633, 7.55], "rise_of_the_valence_top_beyond_its_mean_slope_meV": [-1, -1, 0, 4, 21], "charge_+1": {"change_in_formation_energy_meV": [161, 76, 0, -64, -103], "the_same_at_the_conduction_band_meV": [293, 142, 0, -134, -255], "mean_distance_from_Na_to_its_4_nearest_O_Å": [2.284, 2.293, 2.303, 2.312, 2.323]}}, "uniaxial_stress_along_[1 0 0]_unless_another_is_named": {"strain_%": [-1.0, 0.0, 1.0], "stress_GPa": [-0.8, 0.0, 0.8], "volume_change_per_unit_strain": 0.89, "band_gap_eV": [7.733, 7.702, 7.657], "rise_of_the_valence_top_beyond_its_mean_slope_meV": [0, 0, 13], "charge_+1": {"direction": ["[0 1 0]", null, "[1 0 0]"], "change_in_formation_energy_meV": [2, 0, -34], "the_same_at_the_conduction_band_meV": [33, 0, -79], "mean_distance_from_Na_to_its_4_nearest_O_Å": [2.3, 2.303, 2.309]}}}, "run_times": ["HSE06 relaxation and search for lower states of the perfect supercell, in the DFT code (144 atoms): 24 s on one H200.", "HSE06 relaxation and search for lower states, in the DFT code (145 atoms): 33 s on one H200.", "HSE06 relaxations and searches for lower states under strain of the perfect supercell, in the DFT code (144 atoms): 37 s on one H100.", "HSE06 relaxations and searches for lower states under strain of the perfect supercell, in the DFT code, 3 runs (144 atoms): 38 to 68 s each on one H200.", "HSE06 relaxations and searches for lower states under strain, in the DFT code (145 atoms): 194 s on one H200.", "DD-r²SCAN relaxation and search for lower states of the perfect supercell, in the DFT code (144 atoms): 47 s on one H200.", "DD-r²SCAN relaxation and search for lower states, in the DFT code (145 atoms): 46 s on one H200.", "r²SCAN relaxation and search for lower states of the perfect supercell, in the DFT code (144 atoms): 97 s on 8 vCPUs (AMD EPYC).", "r²SCAN relaxation and search for lower states, in the DFT code (145 atoms): 114 s on 8 vCPUs (AMD EPYC)."]}